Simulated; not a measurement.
{"material": "amorphous Si₇₅Al₁₆Y₉ oxide", "family": "silicate, aluminate and oxynitride glasses", "design": {"Al": 16, "Mg": 0, "Sr": 0, "La": 0, "Y": 9, "Sc": 0, "Ta": 0, "Ti": 0, "nitrogen": 0}, "nominal_atomic_percent": {"Si": 26.09, "Al": 5.57, "Y": 3.13, "O": 65.22}, "method": "One small cell of this glass, which a learned potential quenched from the melt. r²SCAN in the DFT code relaxed the atoms without spin, in a cell whose volume the potential had set, and HSE06 was run on the result. A gap lies between a cell's highest filled and lowest empty levels at Γ, so tail and defect states count. The formation energy is from the elements' crystals and O₂ and N₂ molecules, with no correction. The quench is many orders of magnitude faster than any real melt's, and the glass has no hydrogen or pores, so a deposited film may be denser or lighter. This composition may crystallise or unmix when it is really melted.", "check_against_measurements": "None of these values has been checked against measurements.", "atoms_in_the_cell": {"Al": 5, "O": 52, "Si": 20, "Y": 3}, "shows_crystalline_order": false, "formation_energy_ev_per_atom": -3.038, "r2scan_gap_ev": 4.514, "hse06_gap_ev": 5.612, "relaxation": {"converged": true, "steps": 7, "energy_change_ev": -0.12, "largest_force_left_ev_per_angstrom": 0.044}, "structure_from_the_learned_potential": {"cubic_cell_side_angstrom": 10.526, "positions_angstrom": {"Al": [[1.694, 9.31, 7.68], [3.815, 1.17, 8.216], [6.859, 4.986, 8.095], [9.901, 1.193, 0.65], [9.371, 8.565, 0.906]], "O": [[10.392, 2.818, 7.631], [2.181, 3.632, 1.763], [6.716, 8.511, 5.219], [8.187, 1.033, 0.52], [0.106, 5.214, 3.345], [6.128, 6.097, 1.692], [4.979, 0.724, 4.425], [6.342, 8.871, 10.011], [9.191, 9.131, 5.873], [1.393, 8.73, 5.991], [0.084, 4.734, 5.878], [7.355, 9.023, 7.721], [7.001, 4.203, 3.192], [4.179, 4.178, 0.227], [8.517, 4.726, 7.58], [8.932, 8.238, 9.778], [4.767, 7.268, 6.561], [1.991, 0.954, 2.502], [8.245, 6.463, 3.393], [2.122, 8.943, 2.656], [0.331, 1.576, 9.851], [5.796, 6.319, 4.257], [5.094, 8.386, 1.796], [1.151, 2.982, 4.072], [5.934, 0.126, 1.542], [3.333, 9.919, 8.16], [1.854, 7.782, 8.658], [9.062, 3.239, 4.447], [7.83, 8.816, 1.697], [4.944, 1.388, 6.951], [0.492, 5.43, 8.257], [1.938, 5.561, 10.359], [4.618, 1.786, 9.637], [0.577, 0.111, 7.743], [0.186, 10.141, 3.986], [10.166, 7.254, 1.701], [6.076, 2.66, 1.067], [6.845, 6.7, 8.702], [3.424, 6.007, 2.027], [4.135, 8.321, 4.301], [6.557, 2.705, 5.231], [7.544, 1.654, 3.002], [10.384, 2.265, 1.913], [3.246, 5.58, 5.354], [5.501, 4.882, 6.956], [2.318, 2.031, 8.093], [6.366, 3.888, 9.321], [3.222, 5.805, 8.024], [7.2, 0.399, 5.94], [10.456, 10.031, 1.319], [0.039, 7.533, 4.259], [4.288, 6.982, 10.357]], "Si": [[1.014, 10.105, 2.585], [7.527, 8.107, 9.041], [6.409, 9.151, 1.098], [6.806, 5.772, 3.135], [7.547, 2.936, 4.002], [2.88, 4.797, 0.899], [4.147, 5.647, 6.668], [5.845, 1.296, 5.655], [7.649, 9.425, 6.188], [5.379, 7.654, 5.068], [0.053, 8.961, 5.11], [1.812, 6.145, 8.829], [4.734, 6.81, 1.323], [1.308, 2.505, 2.519], [0.784, 1.625, 8.319], [9.806, 6.604, 3.103], [10.468, 3.997, 4.468], [5.306, 3.111, 10.214], [10.068, 4.395, 7.398], [6.991, 1.435, 1.498]], "Y": [[2.361, 6.978, 4.014], [4.069, 10.128, 2.995], [4.432, 8.071, 8.639]]}}, "structure_relaxed_by_dft": {"cubic_cell_side_angstrom": 10.526, "positions_angstrom": {"Al": [[1.714, 9.315, 7.667], [3.805, 1.202, 8.207], [6.871, 4.97, 8.095], [9.887, 1.206, 0.624], [9.366, 8.571, 0.913]], "O": [[10.367, 2.807, 7.646], [2.16, 3.636, 1.737], [6.686, 8.56, 5.238], [8.174, 0.997, 0.516], [0.077, 5.213, 3.34], [6.147, 6.094, 1.68], [5.036, 0.673, 4.442], [6.337, 8.858, 10.031], [9.183, 9.109, 5.905], [1.394, 8.718, 5.973], [0.104, 4.715, 5.882], [7.326, 9.025, 7.741], [6.99, 4.213, 3.188], [4.19, 4.176, 0.214], [8.531, 4.75, 7.568], [8.94, 8.254, 9.782], [4.772, 7.273, 6.563], [1.96, 0.964, 2.509], [8.232, 6.482, 3.397], [2.11, 8.957, 2.68], [0.363, 1.542, 9.851], [5.792, 6.339, 4.26], [5.084, 8.376, 1.797], [1.137, 2.991, 4.053], [5.926, 0.121, 1.56], [3.349, 9.93, 8.148], [1.905, 7.763, 8.623], [9.049, 3.248, 4.449], [7.822, 8.799, 1.708], [4.959, 1.411, 6.956], [0.514, 5.414, 8.251], [1.947, 5.566, 10.348], [4.599, 1.763, 9.656], [0.587, 0.103, 7.718], [0.147, 10.126, 3.987], [10.163, 7.266, 1.721], [6.076, 2.653, 1.064], [6.842, 6.694, 8.71], [3.438, 6.009, 2.01], [4.119, 8.333, 4.311], [6.544, 2.713, 5.229], [7.535, 1.67, 2.996], [10.353, 2.279, 1.898], [3.232, 5.606, 5.361], [5.521, 4.873, 6.928], [2.311, 2.052, 8.072], [6.373, 3.85, 9.303], [3.253, 5.741, 8.024], [7.24, 0.432, 5.982], [10.448, 10.037, 1.322], [0.024, 7.523, 4.281], [4.326, 6.955, 10.328]], "Si": [[0.991, 10.107, 2.598], [7.528, 8.099, 9.057], [6.405, 9.146, 1.115], [6.802, 5.777, 3.135], [7.538, 2.94, 4.0], [2.892, 4.793, 0.877], [4.165, 5.638, 6.665], [5.868, 1.303, 5.681], [7.637, 9.445, 6.216], [5.377, 7.667, 5.078], [0.037, 8.959, 5.124], [1.844, 6.121, 8.804], [4.745, 6.8, 1.297], [1.271, 2.521, 2.503], [0.783, 1.624, 8.301], [9.797, 6.611, 3.118], [10.46, 3.998, 4.471], [5.312, 3.091, 10.206], [10.076, 4.383, 7.402], [6.99, 1.433, 1.498]], "Y": [[2.356, 6.991, 4.034], [4.067, 10.165, 3.005], [4.469, 8.099, 8.625]]}}, "run_times": ["a learned potential's quench at 7 K/ps in LAMMPS, 4 melts to a run, 4 runs (400 to 402 atoms): 2,913 to 4,844 s each on 4 vCPUs (AMD EPYC, Intel Xeon).", "a learned potential's quench of 6 small cells in LAMMPS (78 atoms): 166 s on 4 vCPUs (AMD EPYC).", "r²SCAN relaxation, 6 runs (78 to 83 atoms): 16 to 62 s each on 16 vCPUs (AMD EPYC, Intel Xeon).", "r²SCAN single point, 6 runs (78 to 83 atoms): 6 to 31 s each on 16 vCPUs (AMD EPYC, Intel Xeon).", "HSE06 single point, 6 runs (78 to 83 atoms): 12 to 67 s each on 16 vCPUs (AMD EPYC, Intel Xeon)."]}